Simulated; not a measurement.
{"series": "Adsorption of OHx on hydroxylated monoclinic HfO₂(001), with 7.6 bridging OH per nm²", "what_changes": "the number of H", "about": "These values are gathered from the members' own records, and the series may have further members that aren't given here. A pair of members is compared in the methods that have both. The methods disagree on it if two put it in opposite orders, each by more than any stated margin, and it's otherwise too close to tell if one is within that margin. Signs are counted likewise. A percentage is null where the mean size is within the margin. Agreement between methods doesn't show that they're right.", "quantities": [{"quantity": "adsorption energy, in eV", "methods_and_checks": ["Plane-wave PAW DFT, with one adsorbate in a periodic slab's cell. A learned potential proposed the poses, r²SCAN+rVV10 relaxed the best, and the other functionals took its lowest structure, which they relaxed again on metals and left as it was elsewhere, so another form may be lower in them. Each value is for the lowest structure found in which the adsorbate stays whole, counted from the clean slab and the free adsorbate, and is negative for binding. A member that reacted in every start, or in effect in its lowest structure, is missing. Reactions weren't searched for and no barrier was calculated, so a member with no remark on a lower product may be only metastable too. Members can also differ in their cell, as each one's coverage shows, and unlike surfaces in their slab's thickness and in how fully they're ended."], "members": [{"member": "O", "note": "0.9 per nm²; O bonded to the surface's Hf at 2.07 Å, hydrogen-bonded; its class is unchecked against measurements", "r²SCAN+rVV10": -2.33, "rev-vdW-DF2": -2.64, "RPBE-D3": -2.16, "HSE06-D3": -2.15, "ωB97M-V": -2.21}, {"member": "OH", "note": "0.9 per nm²; O bonded to the surface's Hf at 2.14 Å, hydrogen-bonded; its class is unchecked against measurements", "r²SCAN+rVV10": -1.53, "rev-vdW-DF2": -1.63, "RPBE-D3": -1.34, "HSE06-D3": -1.25, "ωB97M-V": -1.21}, {"member": "H2O", "note": "0.9 per nm²; O bonded to the surface's Hf at 2.34 Å, hydrogen-bonded; its class is unchecked against measurements", "r²SCAN+rVV10": -1.01, "rev-vdW-DF2": -0.84, "RPBE-D3": -0.73, "HSE06-D3": -0.88, "ωB97M-V": -0.97}], "agreement": {"margin": 0.05, "all methods": {"on_each_member's_sign": {"agree": 3, "disagree": 0}, "on_each_pair's_order": {"agree": 3, "disagree": 0}}, "rev-vdW-DF2 against r²SCAN+rVV10": {"on_each_member's_sign": {"agree": 3, "disagree": 0}, "on_each_pair's_order": {"agree": 3, "disagree": 0}, "mean_difference": -0.08, "mean_absolute_difference_as_percent_of_the_mean_size": 11.9, "mean_absolute_difference_in_changes_between_members_as_percent_of_their_mean_size": 36.4}, "RPBE-D3 against r²SCAN+rVV10": {"on_each_member's_sign": {"agree": 3, "disagree": 0}, "on_each_pair's_order": {"agree": 3, "disagree": 0}, "mean_difference": 0.213, "mean_absolute_difference_as_percent_of_the_mean_size": 13.1, "mean_absolute_difference_in_changes_between_members_as_percent_of_their_mean_size": 8.3}, "HSE06-D3 against r²SCAN+rVV10": {"on_each_member's_sign": {"agree": 3, "disagree": 0}, "on_each_pair's_order": {"agree": 3, "disagree": 0}, "mean_difference": 0.197, "mean_absolute_difference_as_percent_of_the_mean_size": 12.1, "mean_absolute_difference_in_changes_between_members_as_percent_of_their_mean_size": 11.4}, "ωB97M-V against r²SCAN+rVV10": {"on_each_member's_sign": {"agree": 3, "disagree": 0}, "on_each_pair's_order": {"agree": 3, "disagree": 0}, "mean_difference": 0.16, "mean_absolute_difference_as_percent_of_the_mean_size": 9.9, "mean_absolute_difference_in_changes_between_members_as_percent_of_their_mean_size": 21.2}}}]}